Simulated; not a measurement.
{"title": "Diffusion of Pt through TaB₂, as an interstitial", "series": ["Guests in TaB₂, between the sites", "Pt in conducting borides, oxides and phosphides, between the sites"], "method": "Plane-wave PAW DFT in our DFT code, in a neutral periodic cell of the ideal crystal, of fixed size, at 0 K, with no zero-point energy or spin–orbit coupling. The learned potentials PET-MAD-S 1.6 and PET-OMat-S 1.0 proposed starting structures, and give none of the values. r²SCAN relaxed them with quicker settings: a 2×2×2 k-mesh, a smearing of 0.2 eV, coarser grids, larger cores for a host's late metals, and plane waves that fade out around 390 eV. r²SCAN's energies are single points at those structures, on a 6×6×5 mesh (interpolated from a coarser one) with that cutoff at 570 eV and a search for lower electronic and magnetic states, and are extrapolated from a smearing of 0.1 eV to none. PBEsol, RPBE and optB86b-vdW gave single points on the coarse mesh, with spin only where r²SCAN has moments and with those structures stretched to each one's own lattice, and take r²SCAN's correction for the mesh. Tantalum has 13 valence electrons.", "search": "As the barrier was high, each potential led a search of its own. In the one that is kept, the potential found 17 forms and tried 80 paths between them. Over both, r²SCAN made 102 relaxations, screened the saddles that could matter by single points, and made 101 climbing-image elastic bands, from bent starts. No saddle's vibrations were calculated. The search lets the guest push out a host atom that stays near, but adds no other defect to the ideal crystal. This is diffusion through the perfect lattice, while in a real film grain boundaries are often much faster.", "definitions": "The migration barrier is the highest saddle of the lowest path found on which the guest can travel without end, over the defect's lowest form. The highest saddle over the guest's own element is the solution energy plus the barrier. The guest comes from face-centred cubic Pt. A relaxation volume is by how much the defect would swell the crystal at a fixed shape (which the bulk modulus also assumes), and directions are on the conventional cell's three axes.", "known_errors": "Interstitials' barriers in compounds haven't been checked against measurements. In tests, a final mesh 1.6 times as dense moved 9 barriers by 0.01 eV on average (0.4% of their size, and 0.03 eV at most), and 21 vacancies' formation energies by 0.03 eV on average (1.4% of their size, and 0.13 eV at most). Cells of twice the size moved 14 barriers by 0.09 eV on average (3.0% of their size, and 0.39 eV at most), and 12 vacancies' formation energies by 0.07 eV on average (2.3% of their size, and 0.29 eV at most). VASP in our DFT code's place moved 7 barriers by 0.01 eV on average (0.3% of their size, and 0.02 eV at most), and 4 vacancies' formation energies by 0.01 eV on average (0.3% of their size, and 0.02 eV at most). The search can miss a lower path or form. Of 53 routes that a test searched again, twice as hard and with other potentials, 4 ended with a saddle or a resting form over 0.1 eV lower, and 2 with one that much higher, by up to 23% of the barrier. ", "host": {"name": "TaB₂", "structure": "AlB₂ type", "space_group": "P6/mmm (191)", "r²SCAN lattice constants, Å": [3.09, 3.09, 3.304], "r²SCAN bulk modulus, GPa": 315, "supercell": "192 sites, at least 12.36 Å from their images", "formation energy, eV per atom": {"r²SCAN": -0.68, "PBEsol": -0.71, "RPBE": -0.63, "optB86b-vdW": -0.66}, "r²SCAN mean Bader charges, e": {"Ta": 1.53, "B": -0.77}}, "values": {"migration barrier, eV": {"r²SCAN": 4.61, "PBEsol": 4.52, "RPBE": 4.32, "optB86b-vdW": 4.42}, "solution energy, eV": {"r²SCAN": 6.47, "PBEsol": 6.69, "RPBE": 6.16, "optB86b-vdW": 6.42}, "highest saddle over the guest's own element, eV": {"r²SCAN": 11.08, "PBEsol": 11.2, "RPBE": 10.48, "optB86b-vdW": 10.83}, "directions": "That barrier is for travel within the (0 0 1) plane or any equivalent.", "migration barrier in all three dimensions (an upper bound), eV": {"r²SCAN": 5.23, "PBEsol": 5.05, "RPBE": 5.01, "optB86b-vdW": 4.99}, "with the guest never resting on a host atom's site": {"lowest such form over the lowest of all, eV": {"r²SCAN": 5.07, "PBEsol": 4.9, "RPBE": 4.84, "optB86b-vdW": 4.81}, "migration barrier from that form, eV": {"r²SCAN": 0.08, "PBEsol": 0.1, "RPBE": 0.1, "optB86b-vdW": 0.08}}, "agreement": "r²SCAN, PBEsol, RPBE and optB86b-vdW put the migration barrier from 4.32 to 4.61 eV, a spread of 6% of r²SCAN's value."}, "rates": {"about": "Each is log₁₀ of a rate in s⁻¹, as ν exp(−E/kT) with that functional's energy. ν is 5.3 THz, the frequency in a sine-shaped well of the limiting hop's r²SCAN height, length and mass. That leaves out the entropy and the number of equivalent hops, which can add two or more decades, and an error of 0.1 eV is 0.75 decades at 400 °C.", "one interstitial's passages over the highest saddle": {"100 °C": {"r²SCAN": -49.5, "PBEsol": -48.3, "RPBE": -45.6, "optB86b-vdW": -46.9}, "400 °C": {"r²SCAN": -21.8, "PBEsol": -21.1, "RPBE": -19.6, "optB86b-vdW": -20.3}, "800 °C": {"r²SCAN": -8.9, "PBEsol": -8.5, "RPBE": -7.6, "optB86b-vdW": -8.0}}}, "the lowest form, in r²SCAN": {"form": "The guest is on a site of B, 0.01 Å from its centre. Empty or shared site: B (1.8 Å from the guest). An atom of B (2.1 Å from the guest) lies off the sites, 1.55 Å from an atom of B. An atom of B (2.1 Å from the guest) lies off the sites, 1.55 Å from an atom of B.", "guest's nearest atoms' distances, Å": {"B": [2.01, 2.02, 2.08, 2.08]}, "guest's moment, μB": 0.0, "relaxation volume, Å³": 26.8, "atoms around the guest (x y z from it, Å)": "B -1.75 0.98 0.00; B -0.02 -2.02 0.00; B 1.68 0.96 0.78; B 1.68 0.96 -0.77; Ta -1.64 -0.96 1.80; Ta -1.64 -0.96 -1.80; Ta -0.04 1.89 1.88; Ta -0.04 1.89 -1.88; Ta 1.61 -0.99 1.88; Ta 1.61 -0.99 -1.88; B 1.58 2.55 0.00; B 3.01 0.08 0.00; B -1.57 2.68 0.00; B 1.54 -2.70 0.00; B -3.14 -0.01 0.00; B -1.57 -2.72 0.00; B -0.01 -0.01 3.35; B -0.01 -0.01 -3.35; B 0.02 3.50 0.00"}, "the highest saddle, in r²SCAN": {"on a hop in which": "an atom of B moves 2.23 Å, an atom of B moves 2.15 Å and the guest moves 1.78 Å", "guest's nearest atoms' distances, Å": {"B": [2.24, 2.26, 2.33, 2.35, 2.44, 2.45], "Ta": [2.54, 2.58, 2.61, 2.64]}, "guest's Bader charge, e": -0.85, "guest's Bader volume, Å³": 15.9, "guest's moment, μB": 0.0, "relaxation volume, Å³": 30.0, "atoms around the guest (x y z from it, Å)": "B -0.92 0.07 -2.04; B 0.50 -0.74 -2.08; B 2.28 0.49 0.07; B -0.72 2.23 0.07; B -2.37 -0.58 0.13; B 0.68 -2.35 0.14; Ta 0.83 1.46 1.90; Ta -0.88 -1.51 1.90; Ta 0.84 1.49 -1.96; Ta -1.09 -1.93 -1.44; Ta 2.27 -1.35 1.71; Ta -2.31 1.31 1.71; B 2.30 2.23 0.03; B 0.77 3.12 0.03; Ta 2.44 -1.42 -1.52; Ta -2.46 1.45 -1.55; B -2.43 -2.35 0.24; B -0.82 -3.28 0.25; B 0.76 -0.46 3.35; B -0.79 0.44 3.35"}, "path": {"about": "Energies here are r²SCAN's with the quicker settings, over form A, which is the lowest with the final ones. These hops can be repeated without end, and each round advances the guest by 3.09 Å along [1 0 0] on average.", "forms": {"A": {"energy, eV": 0.0, "form": "The guest is on a site of B, 0.01 Å from its centre. Empty or shared site: B (1.8 Å from the guest). An atom of B (2.1 Å from the guest) lies off the sites, 1.55 Å from an atom of B. An atom of B (2.1 Å from the guest) lies off the sites, 1.55 Å from an atom of B."}, "B": {"energy, eV": 0.31, "form": "The guest is on a site of B, 0.09 Å from its centre. An atom of B (2.1 Å from the guest) lies off the sites, 1.66 Å from an atom of B."}, "C": {"energy, eV": 0.42, "form": "The guest is on a site of B, 0.09 Å from its centre. An atom of B (2.1 Å from the guest) lies off the sites, 1.58 Å from an atom of B."}, "D": {"energy, eV": 0.6, "form": "The guest is on a site of B, 0.05 Å from its centre. An atom of B (2.0 Å from the guest) lies off the sites, 1.59 Å from an atom of B."}}, "hops": [{"from": "A", "to": "B", "in which": "an atom of B moves 0.76 Å and an atom of B moves 0.67 Å", "top, eV": 0.61}, {"from": "B", "to": "C", "in which": "an atom of B moves 1.61 Å", "top, eV": 0.95}, {"from": "C", "to": "D", "in which": "an atom of B moves 2.23 Å, an atom of B moves 2.15 Å and the guest moves 1.78 Å", "top, eV": 4.56}, {"from": "D", "to": "C", "in which": "an atom of B moves 2.23 Å, an atom of B moves 2.15 Å and the guest moves 1.78 Å", "top, eV": 4.56}, {"from": "C", "to": "B", "in which": "an atom of B moves 1.61 Å", "top, eV": 0.95}, {"from": "B", "to": "A", "in which": "an atom of B moves 0.76 Å and an atom of B moves 0.67 Å", "top, eV": 0.61}]}, "notes_on_the_results": {"doubts": ["In r²SCAN this ideal crystal would gain by forming vacancies at any chemical potentials, so a real one probably differs from it, and nothing is given for an equilibrium."]}, "run_times": ["r²SCAN relaxation of the perfect supercell, in our DFT code (192 atoms): 106 s on 16 vCPUs (AMD EPYC).", "r²SCAN single points at the full cutoff, on the fine mesh with a search for lower electronic states, and on the coarse mesh, in our DFT code, 7 runs (192 to 193 atoms): 41 to 59 s each on one H100.", "single points in PBEsol, RPBE, optB86b-vdW, in our DFT code, 2 runs (192 to 193 atoms): 11 to 44 s each on one H100.", "relaxations of a reference crystal or molecule in each functional, in our DFT code, 8 runs (1 to 36 atoms): 11 to 83 s each on 8 vCPUs (AMD EPYC, AMD EPYC 9755).", "a search for forms and paths with the learned potential PET-OMat-S 1.0, which only proposes structures (193 atoms): 6,604 s on 8 vCPUs (AMD EPYC).", "a stretch of the search for the lowest path, which is many r²SCAN relaxations and elastic bands, in our DFT code, 2 runs (193 atoms): 1,531 to 2,702 s each on one H100.", "a search for forms and paths with the learned potential PET-MAD-S 1.6, which only proposes structures (193 atoms): 12,511 s on 8 vCPUs (AMD EPYC)."]}